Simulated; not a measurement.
{"formula": "Ba5Ni2", "space_group": "C2/c", "property": "magnetic ground state among collinear orders", "method": {"name": "r²SCAN", "program": "dft", "known_error": "On metals of V to Ni other than oxides and halides in our tests, it told rightly whether a magnet has a net moment or is an antiferromagnet in 82 of 96, made strong magnets' net moments 14% too large on average, and gave moments to 13 of 22 that have no magnetic order. Its competing phases and elements may have used any of our builds. Put on one zero, their energies agreed within 0.13 meV per atom in nine of ten, but about one magnetic run in fifty ended in another state."}, "structure": {"cell": {"a": 18.929, "b": 7.434, "c": 8.207, "beta": 95.04}, "sites": [["Ba", "4e", 0, 0.0503, 0.25], ["Ba", "8f", 0.0946, 0.421, 0.9027], ["Ba", "8f", 0.2072, 0.068, 0.3306], ["Ni", "8f", 0.115, 0.2153, 0.5873]], "relaxed_in": "r²SCAN", "starting_structure": "a guess, made by putting other elements into a structure that a learned potential had relaxed, and scaling its cell"}, "values": {"magnetic_order": "none", "kind_of_order_is_decided_in_this_method": true, "net_moment_μB_per_formula_unit": 0.0}, "ground_state": {"method": "r²SCAN", "program": "dft", "energy_above_hull_meV_per_atom": 121}, "notes_on_the_results": {"notes": ["No lower state came from starting with parallel spins."]}}